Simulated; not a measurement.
{"formula": "Sr2GeP2", "space_group": "P2_1/c", "property": "orbital make-up of the electronic states", "method": {"name": "r²SCAN+rVV10, with Löwdin's projections of the states", "program": "our DFT code", "known_error": "In our tests on 61 crystals, our DFT code and VASP agreed within 0.05 eV on a centre and 1 point on a share nine times in ten, but another choice of orbitals often changes a share by 10 to 60% of itself, and typically moves a centre by 0.1 eV, or by 0.3 for an early metal's d and 0.7 for a metal's p."}, "notes": ["Our DFT code projects the states on free atoms' orbitals, made orthogonal by Löwdin's method, and our own script averages over energy, so counts and shares are approximate.", "A shell's centre is the mean energy of the middle 80% of its filled states, over all its element's atoms, and its marks are the means around their 10% and 90% points. Its count includes its share of the bonds, so a formally empty shell has one too.", "Energies are from the valence-band top, and states are counted down to −17 eV. A shell may have gaps between its marks, so its centre is a mean and needn't be a level. Weight in a distant band can pull a mark far out, and the centre too.", "The shares of the highest filled and the lowest empty state are means over any states that are degenerate with them. Those within 0.3 eV can differ, since a flatter band nearby can outweigh that state.", "The rest of the states lies in shells that aren't named, such as most elements' outer s, or in no orbital, as between the atoms. Most metals' empty p shells aren't projected on, so their neighbours' counts and shares take in part of that weight.", "The empty d shell of Sr is projected on for the shares, and not for the counts.", "The d shell of Sr is wide enough to take in part of the neighbours' states, so its weight in the filled states can be too high."], "caution": "The crystal's structure or ground state is in some doubt; see the notes after the results.", "values": {"filled_shells": {"Ge 4s": {"electrons_per_atom": 1.4, "centre_eV": -9.18, "lower_mark_eV": -11.9, "upper_mark_eV": -4.1}, "Ge 4p": {"electrons_per_atom": 2.8, "centre_eV": null, "lower_mark_eV": null, "upper_mark_eV": -1.0}, "P 3p": {"electrons_per_atom": 4.4, "centre_eV": -2.0, "lower_mark_eV": -4.3, "upper_mark_eV": -0.8}}, "shares_within_0.3_eV_of_the_valence_band_top_percent": {"P 3p": 48, "Sr 4d": 26, "Ge 4p": 17, "Ge 4s": 4, "the rest": 4}, "shares_within_0.3_eV_of_the_conduction_band_bottom_percent": {"Ge 4p": 35, "P 3p": 27, "Sr 4d": 24, "Ge 4s": 3, "the rest": 11}, "shares_of_the_highest_filled_state_percent": {"P 3p": 51, "Sr 4d": 24, "Ge 4p": 19, "Ge 4s": 3, "the rest": 4}, "shares_of_the_lowest_empty_state_percent": {"Ge 4p": 35, "P 3p": 26, "Sr 4d": 22, "Ge 4s": 4, "the rest": 13}}, "structure": {"cell": {"a": 8.212, "b": 9.046, "c": 7.192, "beta": 105.63}, "sites": [["Sr", "4e", 0.0047, 0.1377, 0.2576], ["Sr", "4e", 0.474, 0.6636, 0.1002], ["Ge", "4e", 0.354, 0.036, 0.9777], ["P", "4e", 0.2309, 0.605, 0.6665], ["P", "4e", 0.2437, 0.1067, 0.6647]], "relaxed_in": "r²SCAN+rVV10", "starting_structure": "a guess, made by putting other elements into another crystal's structure, and relaxing or resizing it with learned potentials"}, "ground_state": {"method": "r²SCAN+rVV10", "program": "our DFT code", "energy_above_hull_meV_per_atom": 20, "magnetic_order": "none"}, "notes_on_the_results": {"notes": ["Part of Ge 4p lies far down, among the s bands, which pull its lower mark down to −10.0 eV, and can pull its centre too, which comes out at −4.00 eV, so neither is given as a value.", "The remaining notes are on the crystal's structure and ground state.", "At its size, the gap in r²SCAN+rVV10 is typically 20 to 40% too narrow, by our tests, and can be under half the real one."]}, "run_times": {"this_property": ["Our DFT code, r²SCAN+rVV10 single point with density of states, 2 runs (20 atoms, 80 k-points, 336-point k-mesh for the density of states): 83 to 88 s each on 16 vCPUs (AMD EPYC).", "Of these, the runs added for the analysis of the shells (methods run: r²SCAN+rVV10) used 23 vCPU-minutes.", "Of these, the runs added for the analysis of the band edges (methods run: r²SCAN+rVV10) used 22 vCPU-minutes.", "A calculation may also rest on runs that weren't added for it."]}}